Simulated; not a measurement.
{"material": "P4/mmm MnPt(001) on Fm-3m MgO(100)", "family": "metals on semiconductors and insulators", "design": {"substrate": "MgO", "film": "MnPt", "fit": 1}, "method": "One abrupt interface between two stoichiometric slabs in vacuum, at 0 K, with the film strained to the substrate. Indices are on the axes of each space group's standard setting. Each crystal was relaxed beforehand in r²SCAN+rVV10 in VASP. The learned potential PET-MAD ranked its faces and endings, and with D3 chose the arrangement, and but for magnetic metals and some other magnets set the film's thinning and inner displacements and each slab's far face, which DFT holds as they are. r²SCAN+rVV10 in our DFT code (PAW, 480 eV, dipole correction) relaxed up to 6 Å on each side of the interface, and the same atoms of each slab alone, for up to three pairs of endings. The values are those of the pair with the highest work of separation less the cost of its two cuts, which is the potential's less what the bare slabs gain in DFT. Band edges are those of the unstrained bulk crystals in HSE06, plus any spin–orbit shift from r²SCAN in VASP, lined up by the atoms' potentials in each slab's middle, and followed to the interface along any field there.", "check_against_measurements": {"summary": "The barriers were compared with published measurements on 249 pairs, whatever face was measured and with a pair's two barriers related by its measured gap, and were 0.45 eV off for electrons and 0.53 for holes (root mean square), with the largest misses on wide gaps. Their differences between two substrates under one metal beat predicting none, though for electrons only narrowly without the gaps of over 5 eV, but those between two metals on one substrate didn't: they were 0.44 eV off against 0.38, though 70% of those measured at 0.2 eV or more had the right sign. The works were compared with those of 62 pairs, mostly from liquid drops on ceramics or glass and then raised by 28% (the median by which the solid metals' calculated surface energies exceed their liquids' measured surface tensions), and were 0.76 J/m² too high on average, most of all on nitrides, SiC and diamond, and their differences were worse than predicting none (1.04 against 0.54 J/m²). The dipole is unchecked. Where two metals' barriers were calculated to differ by 0.65 eV or more, the measured difference was typically a third of that, so a ranking of metals is the calculation's, and may not hold in real contacts. The 25 electron barriers that were calculated at 0.6 eV or less, with 1.5 eV or more for holes, were 0.5 eV too low on average. About a fifth of the library was added after this comparison: most of its magnets, ordered alloys and semimetals, every crystal of over 24 atoms, and those with Pr, Nd or a noble gas. Eleven electron barriers with those metals, seven of them Cr's, were then 0.77 eV off, or 0.43 without Cr on BN, which was 2.2 eV too low. Three more were stopped unfinished.", "properties": {"electron barrier": {"bar": "missed, with an error in a change of substrate of 0.63 eV, against a bar of 0.40 and 1.31 for predicting no change", "least_change_taken_as_resolved": "0.65 eV"}, "hole barrier": {"bar": "missed, with an error in a change of substrate of 0.80 eV, against a bar of 0.40 and 1.71 for predicting no change", "least_change_taken_as_resolved": "0.8 eV"}}, "failed": {"a barrier's change between two metals on one substrate": "an error of 0.44 eV, against a bar of 0.40 and 0.38 for predicting no change", "work of separation": "an error in a change of 1.04 J/m², against a bar of 0.45 and 0.54 for predicting no change"}}, "known_limit": "Against measurements of liquid metals on crystals with a gap, this method's works of separation did worse than predicting no change. They are those of ideal, clean faces, and can be many times the measured ones, above all on diamond, SiC and nitrides. Our DFT code often warns that a k-mesh, which is shifted off Γ, lacks the crystal's symmetry. For 107 bulk crystals with that warning, the HSE06 gaps were within 0.1 eV of VASP's. Its effect on the slabs is untested.", "warnings": ["r²SCAN often makes a magnetic metal's moments too large, as it may MnPt's.", "Nothing tests how far the two crystals would react in time, or whether this interface could be grown. Other faces, endings or oxygen contents can give very different values."], "caution": "Some of these results are doubtful; see the notes after them.", "substrate": {"formula": "MgO", "space_group": "Fm-3m", "lattice_lengths_A": [4.185, 4.185, 4.185], "face": "(100)", "cells_in_the_ending": 1, "outer_planes_before_relaxing": "MgO, MgO at 2.1 Å", "on_the_relaxed_bare_face": "each element's outermost atom lies at a depth of 0.0 Å for O and 0.0 Å for Mg", "hse06_gap_eV": 6.69, "r2scan_rvv10_gap_without_spin_orbit_coupling_eV": 5.78, "spin_orbit_coupling_included": false, "bare_ionisation_energy_eV": 6.32, "bare_electron_affinity_eV": -0.37}, "film": {"formula": "MnPt", "space_group": "P4/mmm", "lattice_lengths_A": [2.826, 2.826, 3.649], "face": "(001)", "cells_in_the_ending": 1, "outer_planes_before_relaxing": "Mn₂, Pt₂ at 1.8 Å", "on_the_relaxed_bare_face": "each element's outermost atom lies at a depth of 0.0 Å for Mn and 1.7 Å for Pt", "note": "The lattice lengths are the unstrained crystal's, and the bare levels the strained film's.", "bare_work_function_eV": 4.21}, "fit": "1 cell of MnPt(001) on 2 of MgO(100), with [1-10] along [001], in 17.5 Å² and 52 atoms; the film is strained by +4.7% and +4.7% in the plane and −5.2% along its normal", "values": {"electron_barrier_eV": 1.51, "hole_barrier_eV": 5.19, "work_of_separation_J_per_m2": 1.26, "shortest_distance_across_A": 2.23, "interface_dipole_eV": 3.08}, "standard_errors": {"electron_barrier_eV": 0.05, "hole_barrier_eV": 0.05, "interface_dipole_eV": 0.05}, "definitions": {"electron_barrier_eV": "The substrate's conduction edge less the Fermi level.", "hole_barrier_eV": "The Fermi level less the substrate's valence edge.", "work_of_separation_J_per_m2": "The energy to part the interface into two relaxed slabs, with the film still strained.", "shortest_distance_across_A": "The shortest distance between an atom of the substrate and one of the film.", "interface_dipole_eV": "How far joining raises the film's levels against the substrate's, from where a common vacuum level puts them.", "standard_errors": "Rough allowances for tied endings, a field in a slab, charge in r²SCAN's bands or a semimetal's gap on the k-mesh. They aren't statistical, and leave out the method's own error."}, "search": ["the learned potential PET-MAD, with D3's dispersion, relaxed 32 placings of 2 pairs of endings, and has a work of separation of 3.16 J/m² for this one", "MgO ends, before relaxing and in one cell of its face, in MgO, MgO at 2.1 Å", "MnPt ends, before relaxing and in one cell of its face, in Mn₂, Pt₂ at 1.8 Å", "the potential has no spin, and was given V in place of Mn", "in the search, magnetic MnPt kept its bulk's structure throughout"], "other_endings": [], "bonding": "shortest distance across 2.23 Å (Mn–O, the film's atom first); contacts within 1.17 times their covalent radii and 0.7 Å of both atoms' shortest: Mn–O 11.4 per nm² at 2.23 Å", "magnetism": ["bulk MnPt is antiferromagnetic, with 4.0 µB on Mn, which came lowest from 6 collinear starts in VASP's r²SCAN before it was relaxed, by 72 meV for each magnetic atom; longer and non-collinear orders weren't tried, and the real crystal's may differ", "in our DFT code's spheres, which differ from VASP's, its magnetic atoms nearest the interface have 3.8 µB on Mn, against 4.3 µB on Mn at the bare face; inside the slab they have 4.1 µB on Mn", "MnPt's cells are counted as magnetic ones, and its slab's moments needn't cancel", "with spins started as in the bulk, the joined cell has 0.0 µB, and its parts 0.0"], "moments_of_the_structures_atoms_bohr_magnetons": [0.0, 0.0, 0.0, 0.0, 0.0, 0.0, 0.0, 0.0, 0.0, 0.0, 0.0, 0.0, 0.0, 0.0, 0.0, 0.0, 0.0, 0.04, 0.0, 0.0, 0.0, 0.0, 0.0, 0.0, 0.0, 0.0, 0.0, 0.0, -0.0, 0.0, 0.0, -0.0, -0.0, 0.0, 0.0, -0.04, -0.0, -0.0, 4.09, -4.09, 0.0, 0.0, 4.13, -4.13, 0.0, 0.0, 4.11, -4.11, 0.0, 0.0, 3.84, -3.84], "structure": {"cell_A": [[2.959, 2.959, 0.0], [-2.959, 2.959, 0.0], [0.0, 0.0, 44.8]], "symbols": "Mg O Mg O Mg O Mg O Mg O Mg O Mg O Mg O Mg O Mg O Mg O Mg O Mg O Mg O Mg O Mg O Mg O Mg O Pt Pt Mn Mn Pt Pt Mn Mn Pt Pt Mn Mn Pt Pt Mn Mn", "substrate_atoms": 36, "positions_from_the_learned_potential_A": [[2.96, 2.96, 6.95], [1.48, 1.48, 6.94], [1.48, 1.48, 9.04], [2.96, 2.96, 9.06], [2.96, 2.96, 11.14], [1.48, 1.48, 11.15], [1.48, 1.48, 13.24], [0.0, 2.96, 13.24], [0.0, 0.0, 15.33], [1.48, 1.48, 15.33], [1.48, 1.48, 17.42], [-0.0, 2.96, 17.42], [-2.96, 2.96, 19.51], [-1.48, 4.44, 19.51], [-1.48, 4.44, 21.6], [-2.96, 2.96, 21.6], [-2.95, 2.96, 23.73], [-1.47, 4.44, 23.66], [-0.0, 2.96, 6.95], [1.48, 4.44, 6.94], [1.48, 4.44, 9.04], [-0.0, 2.96, 9.06], [-0.0, 2.96, 11.14], [1.48, 4.44, 11.15], [-1.48, 1.48, 13.24], [-2.96, 2.96, 13.24], [-0.0, 2.96, 15.33], [-1.48, 1.48, 15.33], [1.48, 4.44, 17.42], [2.96, 2.96, 17.42], [0.0, 2.96, 19.51], [-1.48, 1.48, 19.51], [-1.48, 1.48, 21.6], [0.0, 2.96, 21.6], [0.01, 2.96, 23.73], [-1.47, 1.48, 23.66], [0.0, 2.96, 37.86], [-2.96, 2.96, 37.86], [-1.48, 4.44, 36.13], [-1.48, 1.48, 36.13], [0.0, 2.96, 34.4], [-2.96, 2.96, 34.4], [-1.48, 4.44, 32.67], [-1.48, 1.48, 32.67], [0.0, 2.96, 30.94], [-2.96, 2.96, 30.94], [-1.48, 4.44, 29.21], [-1.48, 1.48, 29.21], [0.0, 2.96, 27.48], [-2.96, 2.96, 27.48], [-1.48, 4.44, 25.76], [-1.48, 1.48, 25.76]], "relaxed_positions_A": [[2.96, 2.96, 6.95], [1.48, 1.48, 6.94], [1.48, 1.48, 9.04], [2.96, 2.96, 9.06], [2.96, 2.96, 11.14], [1.48, 1.48, 11.15], [1.48, 1.48, 13.24], [0.0, 2.96, 13.24], [0.0, 0.0, 15.33], [1.48, 1.48, 15.33], [1.48, 1.48, 17.42], [0.0, 2.96, 17.42], [-2.96, 2.96, 19.51], [-1.48, 4.44, 19.52], [-1.48, 4.44, 21.6], [-2.96, 2.96, 21.61], [-2.96, 2.96, 23.72], [-1.48, 4.44, 23.7], [-0.0, 2.96, 6.95], [1.48, 4.44, 6.94], [1.48, 4.44, 9.04], [-0.0, 2.96, 9.06], [-0.0, 2.96, 11.14], [1.48, 4.44, 11.15], [-1.48, 1.48, 13.24], [-2.96, 2.96, 13.24], [0.0, 2.96, 15.33], [-1.48, 1.48, 15.33], [1.48, 4.44, 17.42], [2.96, 2.96, 17.42], [0.0, 2.96, 19.51], [-1.48, 1.48, 19.52], [-1.48, 1.48, 21.6], [0.0, 2.96, 21.61], [0.0, 2.96, 23.72], [-1.48, 1.48, 23.7], [0.0, 2.96, 37.93], [-2.96, 2.96, 37.93], [-1.48, 4.44, 36.2], [-1.48, 1.48, 36.2], [0.0, 2.96, 34.47], [-2.96, 2.96, 34.47], [-1.48, 4.44, 32.74], [-1.48, 1.48, 32.74], [0.0, 2.96, 31.01], [-2.96, 2.96, 31.01], [-1.48, 4.44, 29.29], [-1.48, 1.48, 29.29], [0.0, 2.96, 27.53], [-2.96, 2.96, 27.53], [-1.48, 4.44, 25.93], [-1.48, 1.48, 25.93]], "largest_force_eV_per_A": 0.052}, "notes_on_the_results": {"warnings": ["The slab of MgO carries a field, by which its levels are put 0.36 eV lower at the interface than in its middle. The values are less sure for that."]}, "run_times": ["structure search with the learned potential PET-MAD and D3 (52 atoms): 70 s on 16 vCPUs (Intel Xeon).", "r²SCAN+rVV10 potentials and edges of a bulk crystal in our DFT code (2 atoms): 6 s on 16 vCPUs (Intel Xeon).", "HSE06 band edges of a bulk crystal in our DFT code (2 atoms): 4 s on 16 vCPUs (AMD EPYC).", "r²SCAN+rVV10 relaxation of a slab in our DFT code, 3 runs (16 to 52 atoms): 27 to 323 s each on 16 vCPUs (AMD EPYC).", "r²SCAN+rVV10 single point of a slab in our DFT code (52 atoms): 1,776 s on 16 vCPUs (AMD EPYC).", "r²SCAN+rVV10 single point of a slab in our DFT code, 2 runs (16 to 36 atoms): 25 to 26 s each on 16 vCPUs (AMD EPYC, Intel Xeon)."]}